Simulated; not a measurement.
{"title": "S dissolved in ZrN, between its sites and at its vacancies", "series": ["Light impurities in ZrN, at N vacancies", "Light impurities in ZrN, at Zr vacancies", "Light impurities in ZrN, between the sites", "S in conducting nitrides, at vacancies", "S in conducting nitrides, between the sites"], "method": "Plane-wave PAW DFT in VASP 6.6.1, in a neutral periodic cell of the ideal crystal, of fixed size, with no spin–orbit coupling. The supercells have no spin, though PBEsol tested the guest's main structures for a moment. The learned potentials PET-OMat-S 1.0 and PET-MAD-S 1.6 proposed structures and shaped the optimiser's steps, and give none of the values. r²SCAN relaxed them with quicker settings: a coarse 2×2×2 k-mesh, a smearing of 0.2 eV, a cutoff of 400 eV, and softer PAW datasets, some with fewer semicore shells. Those also gave the guest's force constants, by central differences with the host held still. Its final energies are single points at 500 eV, with the recommended or harder datasets, on a 6×6×6 mesh in the coarse mesh's density (Harris's energy), extrapolated from a smearing of 0.1 eV to none. For those each structure was given any symmetry that it had within 0.1 Å, and stretched to those datasets' lattice, which was relaxed at 800 eV. r²SCAN+rVV10, PBEsol and RPBE gave single points at those structures on the coarse mesh, stretched to each one's own lattice (for r²SCAN+rVV10 only to first order, by the pressure), and take r²SCAN's correction for the mesh and its force constants. Each relaxed its own gases and elements.", "search": "Each potential relaxed the guest from starts all over the crystal and within 2.8 Å of each vacancy, and shook the lowest forms. Forms with a neighbour of another element in the vacancy, and the guest at that neighbour's site, were also sought. r²SCAN screened the unlike low ones by single points, and relaxed the likeliest. A lower form can be missed, and the guest meets no other defect or guest. Twenty random cases were searched again, harder and from another seed but with the same potentials. They gave no lower interstitial, and one trap that was 0.04 eV lower. ", "definitions": "A solution energy is that of putting one guest atom in the crystal, in the lowest form found, and is positive where that costs energy. It's static unless it has the zero-point energies, of the guest and the gas alone. At a vacancy the guest may take the empty site or lie beside it, and the removed atom joins its own pure element (N₂ gas; hexagonal close-packed Zr), so those energies are lower in a crystal that is poor in that element, and the sites are not for one equilibrium. A binding energy is that gained when an interstitial guest meets a vacancy that is already there. A solubility is the guests per host atom in equilibrium with 1 bar of each named gas, for an ideal gas and guests that don't meet. Above about −2 it only says how far the guest's activity must fall for the solution to be dilute, and any compound that the guest forms with the host would cap it. Values at a temperature count the guest's own harmonic vibrations and its equivalent places, but not the host's vibrations, expansion, melting or changes of phase, which can be worth a decade or two. A relaxation volume is the defect's swelling of the crystal at a fixed shape: the rise in the cell's pressure times its volume, over the bulk modulus for an even scaling of the perfect crystal. A free crystal's can differ much where the crystal is anisotropic or its atoms shift under pressure, and a small one even in sign. The strain energy is roughly what the even swelling would release, and hasn't been taken off.", "known_errors": "We found no sound measurement for this sort of guest and host, so these values are unchecked. In tests, a still finer mesh moved solution and binding energies by up to 0.07 eV (6%) in eight cases, harder datasets at 600 eV by up to 0.04 eV (1%) in six, and a self-consistent density moved five solution energies by up to 0.03 eV (1%). Seventeen metals' vacancies were within 3% of a second program's. The fine mesh's own correction can be 0.6 eV (20 to 60%), so the other methods, which borrow it, aren't wholly independent. The cell's size wasn't tested. Relaxation volumes come from the coarse mesh, and were up to 12% off for five interstitials, and probably about 20% for copper's vacancy, though one doubtful test gave 50%.", "doubts": ["Some of these results are doubtful; see the notes after them."], "host": {"name": "ZrN", "structure": "rock salt", "space_group": "Fm-3m (225)", "r²SCAN lattice constants, Å": [4.586, 4.586, 4.586], "r²SCAN bulk modulus, under a uniform stretch with no relaxation, GPa": 263, "supercell": "128 sites, about 13 Å or more from their images", "formation energy, eV per atom": {"r²SCAN": -1.94, "r²SCAN+rVV10": -2.03, "PBEsol": -1.94, "RPBE": -1.55}, "r²SCAN mean Bader charges, e": {"Zr": 1.96, "N": -1.96}}, "forms": {"as an interstitial": {"solution energy, eV": {"from S₂ gas": {"static": {"r²SCAN": 4.45, "r²SCAN+rVV10": 4.35, "PBEsol": 4.64, "RPBE": 4.66}, "with zero-point energies": {"r²SCAN": 4.51, "r²SCAN+rVV10": 4.41, "PBEsol": 4.69, "RPBE": 4.72}}, "from H₂S, leaving H₂": {"static": {"r²SCAN": 5.27, "r²SCAN+rVV10": 5.17, "PBEsol": 5.6, "RPBE": 5.43}, "with zero-point energies": {"r²SCAN": 5.21, "r²SCAN+rVV10": 5.11, "PBEsol": 5.55, "RPBE": 5.38}}}, "agreement": "r²SCAN, r²SCAN+rVV10, PBEsol and RPBE put the static solution energy from S₂ gas from 4.35 to 4.66 eV, a spread of 7% of r²SCAN's value.", "log₁₀ of the solubility in this form": {"under S₂": {"100 °C": {"r²SCAN": -64.9, "r²SCAN+rVV10": -63.5, "PBEsol": -67.4, "RPBE": -67.7}, "400 °C": {"r²SCAN": -37.8, "r²SCAN+rVV10": -37.1, "PBEsol": -39.2, "RPBE": -39.4}, "800 °C": {"r²SCAN": -25.2, "r²SCAN+rVV10": -24.8, "PBEsol": -26.1, "RPBE": -26.2}}, "under H₂S and H₂": {"100 °C": {"r²SCAN": -72.8, "r²SCAN+rVV10": -71.4, "PBEsol": -77.3, "RPBE": -75.0}, "400 °C": {"r²SCAN": -41.2, "r²SCAN+rVV10": -40.4, "PBEsol": -43.7, "RPBE": -42.4}, "800 °C": {"r²SCAN": -26.4, "r²SCAN+rVV10": -25.9, "PBEsol": -28.0, "RPBE": -27.2}}}, "r²SCAN's lowest form": {"form": "The guest is on a site of N, 0.02 Å from its centre. An atom of N (3.8 Å from the guest) lies off the sites, or shares one.", "guest's nearest atoms' distances, Å": {"Zr": [2.46, 2.47, 2.47, 2.47, 2.48, 2.48]}, "guest's Bader charge, e": -1.56, "guest's Bader volume, Å³": 18.1, "quanta of the guest's vibrations, meV": [51, 51, 52], "relaxation volume, Å³": 24.0, "strain energy of the fixed cell, eV": 0.31, "atoms around the guest (x y z from it, Å)": "Zr -0.05 0.05 -2.45; Zr -2.47 0.01 0.01; Zr -0.01 2.47 0.01; Zr -0.02 -2.47 0.05; Zr -0.02 0.02 2.47; Zr 2.47 0.02 0.05; N 2.30 -2.30 0.00; N -0.19 -2.48 -2.11; N 2.48 0.19 -2.11; N 2.29 0.00 2.33; N 0.00 -2.29 2.33; N -2.32 0.01 -2.31; N -0.01 2.32 -2.31; N -0.01 2.31 2.32; N -2.31 0.01 2.32; N 2.31 2.33 0.02; N -2.33 -2.31 0.02; N -2.32 2.32 0.01"}}, "at the N vacancy": {"lone vacancy's formation energy, eV": {"r²SCAN": 3.48, "r²SCAN+rVV10": 3.66, "PBEsol": 3.41, "RPBE": 2.63}, "solution energy, with the making of the vacancy, eV": {"from S₂ gas": {"static": {"r²SCAN": 1.96, "r²SCAN+rVV10": 1.92, "PBEsol": 1.76, "RPBE": 1.69}, "with zero-point energies": {"r²SCAN": 2.02, "r²SCAN+rVV10": 1.98, "PBEsol": 1.82, "RPBE": 1.74}}, "from H₂S, leaving H₂": {"static": {"r²SCAN": 2.78, "r²SCAN+rVV10": 2.74, "PBEsol": 2.73, "RPBE": 2.46}, "with zero-point energies": {"r²SCAN": 2.72, "r²SCAN+rVV10": 2.68, "PBEsol": 2.67, "RPBE": 2.41}}}, "binding energy, eV": {"static": {"r²SCAN": 5.97, "r²SCAN+rVV10": 6.09, "PBEsol": 6.28, "RPBE": 5.61}, "with zero-point energies": {"r²SCAN": 5.97, "r²SCAN+rVV10": 6.09, "PBEsol": 6.28, "RPBE": 5.61}}, "agreement": "r²SCAN, r²SCAN+rVV10, PBEsol and RPBE put the static binding energy from 5.61 to 6.28 eV, a spread of 11% of r²SCAN's value.", "log₁₀ of the vacancies per host atom that would trap half of the guests": {"100 °C": {"r²SCAN": -79.5, "r²SCAN+rVV10": -81.2, "PBEsol": -83.8, "RPBE": -74.6}, "400 °C": {"r²SCAN": -43.6, "r²SCAN+rVV10": -44.5, "PBEsol": -45.9, "RPBE": -40.9}, "800 °C": {"r²SCAN": -26.9, "r²SCAN+rVV10": -27.5, "PBEsol": -28.4, "RPBE": -25.2}}, "in r²SCAN": {"form": "The guest is on a site of N, 0.0 Å from its centre.", "guest's nearest atoms' distances, Å": {"Zr": [2.46, 2.46, 2.46, 2.46, 2.46, 2.46]}, "guest's Bader charge, e": -1.57, "guest's Bader volume, Å³": 17.9, "quanta of the guest's vibrations, meV": [52, 52, 52], "relaxation volume, Å³": 11.2, "strain energy of the fixed cell, eV": 0.07, "atoms around the guest (x y z from it, Å)": "Zr -2.46 0.00 0.00; Zr 0.00 -2.46 0.00; Zr 0.00 0.00 2.46; Zr 0.00 0.00 -2.46; Zr 0.00 2.46 0.00; Zr 2.46 0.00 0.00; N 0.00 2.31 2.31; N 0.00 -2.31 -2.31; N 2.31 0.00 2.31; N 2.31 -2.31 0.00; N -2.31 0.00 -2.31; N -2.31 2.31 0.00; N 2.31 2.31 0.00; N 2.31 0.00 -2.31; N 0.00 2.31 -2.31; N -2.31 -2.31 0.00; N -2.31 0.00 2.31; N 0.00 -2.31 2.31"}}, "at the Zr vacancy": {"lone vacancy's formation energy, eV": {"r²SCAN": 2.6, "r²SCAN+rVV10": 2.85, "PBEsol": 3.43, "RPBE": 2.4}, "solution energy, with the making of the vacancy, eV": {"from S₂ gas": {"static": {"r²SCAN": 5.23, "r²SCAN+rVV10": 5.2, "PBEsol": 5.52, "RPBE": 5.32}, "with zero-point energies": {"r²SCAN": 5.27, "r²SCAN+rVV10": 5.24, "PBEsol": 5.55, "RPBE": 5.35}}, "from H₂S, leaving H₂": {"static": {"r²SCAN": 6.05, "r²SCAN+rVV10": 6.02, "PBEsol": 6.49, "RPBE": 6.09}, "with zero-point energies": {"r²SCAN": 5.97, "r²SCAN+rVV10": 5.94, "PBEsol": 6.41, "RPBE": 6.01}}}, "binding energy, eV": {"static": {"r²SCAN": 1.82, "r²SCAN+rVV10": 2.0, "PBEsol": 2.55, "RPBE": 1.75}, "with zero-point energies": {"r²SCAN": 1.84, "r²SCAN+rVV10": 2.02, "PBEsol": 2.57, "RPBE": 1.77}}, "agreement": "r²SCAN, r²SCAN+rVV10, PBEsol and RPBE put the static binding energy from 1.75 to 2.55 eV, a spread of 44% of r²SCAN's value.", "log₁₀ of the vacancies per host atom that would trap half of the guests": {"100 °C": {"r²SCAN": -24.7, "r²SCAN+rVV10": -27.2, "PBEsol": -34.6, "RPBE": -23.8}, "400 °C": {"r²SCAN": -13.8, "r²SCAN+rVV10": -15.2, "PBEsol": -19.2, "RPBE": -13.3}, "800 °C": {"r²SCAN": -8.7, "r²SCAN+rVV10": -9.6, "PBEsol": -12.1, "RPBE": -8.4}}, "in r²SCAN": {"form": "The guest lies 1.0 Å from the nearest site, which is one of Zr. Site with no atom of its own within 0.7 Å: Zr (1.0 Å from the guest).", "guest's nearest atoms' distances, Å": {"N": [1.69]}, "guest's Bader charge, e": -0.21, "guest's Bader volume, Å³": 15.7, "quanta of the guest's vibrations, meV": [28, 28, 59], "relaxation volume, Å³": 6.4, "strain energy of the fixed cell, eV": 0.02, "atoms around the guest (x y z from it, Å)": "N 0.00 1.69 0.00; Zr 0.00 1.22 2.29; Zr -2.29 1.22 0.00; Zr 2.29 1.22 0.00; Zr 0.00 1.22 -2.29; N 2.51 -1.08 0.00; N 0.00 -1.08 -2.51; N 0.00 -1.08 2.51; N -2.51 -1.08 0.00; N 0.00 -3.35 0.00; Zr 2.27 -1.01 2.27; Zr -2.27 -1.01 -2.27; Zr 2.27 -1.01 -2.27; Zr -2.27 -1.01 2.27; N 2.30 1.29 2.30; N -2.30 1.29 -2.30; N 2.30 1.29 -2.30; N -2.30 1.29 2.30"}}}, "notes_on_the_results": {"doubts": ["In the lowest interstitial at least one of the host's atoms has left its own site, which may take a high barrier. The values assume that such an atom stays near, though it may go off altogether and leave the guest with a vacancy. By the quicker settings, the guest in the undisturbed crystal lies about 3.1 eV higher, and would have a higher solution energy, a stronger binding to vacancies and perhaps a lower barrier, by up to that much.", "The fixed cell holds 0.31 eV of strain with the lowest interstitial, and in a larger one its energy would probably be lower by half of that or more."]}, "run_times": ["a perfect crystal, relaxed in r²SCAN in VASP, 3 runs (2 atoms): 53 to 218 s each on 32 vCPUs (AMD EPYC).", "a perfect crystal, relaxed in PBEsol in VASP, 2 runs (2 atoms): 59 to 96 s each on 32 vCPUs (AMD EPYC).", "a perfect crystal, relaxed in RPBE in VASP, 2 runs (2 atoms): 71 to 82 s each on 32 vCPUs (AMD EPYC).", "a perfect crystal, relaxed in r²SCAN+rVV10 in VASP, 2 runs (2 atoms): 97 to 293 s each on 32 vCPUs (AMD EPYC, Intel Xeon).", "a reference gas, relaxed in r²SCAN in VASP, with its vibrations, 4 runs (2 to 3 atoms): 197 to 384 s each on 16 vCPUs (AMD EPYC).", "a reference gas, relaxed in PBEsol in VASP, with its vibrations, 4 runs (2 to 3 atoms): 131 to 232 s each on 16 vCPUs (AMD EPYC).", "a reference gas, relaxed in RPBE in VASP, with its vibrations, 4 runs (2 to 3 atoms): 90 to 222 s each on 16 vCPUs (AMD EPYC, Intel Xeon).", "a reference gas, relaxed in r²SCAN+rVV10 in VASP, with its vibrations, 4 runs (2 to 3 atoms): 550 to 1,448 s each on 16 vCPUs (AMD EPYC, Intel Xeon).", "single points in r²SCAN and r²SCAN+rVV10 in VASP, with Bader charges by critic2, and r²SCAN's levels on the fine mesh, 7 runs (127 to 129 atoms): 3,545 to 13,610 s each on 32 vCPUs (AMD EPYC, Intel Xeon).", "a PBEsol single point in VASP, on the coarse mesh, 7 runs (127 to 129 atoms): 993 to 1,793 s each on 16 vCPUs (AMD EPYC, Intel Xeon).", "a RPBE single point in VASP, on the coarse mesh, 7 runs (127 to 129 atoms): 791 to 1,555 s each on 16 vCPUs (AMD EPYC, Intel Xeon).", "a search for forms and paths with the learned potential PET-OMat-S 1.0, which only proposes structures (129 atoms): 1,918 s on 8 vCPUs (AMD EPYC).", "a search for forms and paths with the learned potential PET-MAD-S 1.6, which only proposes structures (129 atoms): 8,389 s on 8 vCPUs (AMD EPYC).", "the choice of the next runs, with any further paths from the learned potential PET-OMat-S 1.0, 8 runs: 3 to 14 s each on 4 vCPUs (AMD EPYC, Intel Xeon).", "a r²SCAN single point in VASP, to screen a proposed structure, 37 runs (128 to 129 atoms): 736 to 1,642 s each on 16 vCPUs (AMD EPYC, Intel Xeon).", "a r²SCAN relaxation in VASP, with the guest's force constants, 5 runs (128 to 129 atoms): 2,906 to 4,241 s each on 32 vCPUs (AMD EPYC, Intel Xeon).", "a r²SCAN search for a saddle in VASP, with the guest's force constants and a descent to its ends, 2 runs (129 atoms): 4,916 to 5,111 s each on 32 vCPUs (AMD EPYC).", "a r²SCAN search for a saddle in VASP, from an elastic band, with the guest's force constants and a descent to its ends (129 atoms): 14,124 s on 32 vCPUs (AMD EPYC).", "PBEsol single points in VASP, with and without spin, 4 runs (128 to 129 atoms): 2,170 to 3,716 s each on 16 vCPUs (AMD EPYC, Intel Xeon).", "a search for single sites' forms with the learned potential PET-MAD-S 1.6, which only proposes structures, 2 runs (127 atoms): 425 to 513 s each on 4 vCPUs (AMD EPYC).", "a search for single sites' forms with the learned potential PET-OMat-S 1.0, which only proposes structures, 2 runs (127 atoms): 421 to 538 s each on 4 vCPUs (AMD EPYC).", "a r²SCAN relaxation in VASP, 2 runs (127 atoms): 2,337 to 2,758 s each on 32 vCPUs (AMD EPYC).", "a search for the guest's forms at a vacancy with the learned potential PET-OMat-S 1.0, which only proposes structures, 4 runs (128 atoms): 102 to 225 s each on 8 vCPUs (AMD EPYC, Intel Xeon).", "a search for the guest's forms at a vacancy with the learned potential PET-MAD-S 1.6, which only proposes structures, 2 runs (128 atoms): 106 to 171 s each on 8 vCPUs (Intel Xeon)."]}